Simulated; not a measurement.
{"formula": "RhPd3Si4", "space_group": "Pm", "property": "Bader charges", "method": {"name": "r²SCAN, with Bader's analysis of the density", "program": "our DFT code", "known_error": "In our tests on over 100 crystals, our DFT code's and VASP's mean charges of an element differed by 0.01 e in the median, and by about 0.3 e at most, in perchlorates, where our DFT code's match a calculation with all the electrons."}, "notes": ["Sites are numbered by element in the order of the structure's list, and are given only where an element's atoms differ by 0.05 e or more.", "A Bader charge is not an oxidation state: in a salt it's usually smaller, and in an alloy it also counts how the atoms share the space.", "Our own script averages the atoms' charges, and gives any maximum of the density on a bond between two like atoms of a non-metal or metalloid to those atoms.", "Electrons between the atoms, as in an electride, count as an atom's unless the density has a maximum there."], "structure": {"cell": {"a": 5.562, "b": 3.389, "c": 6.148, "beta": 90.25}, "sites": [["Rh", "1a", 0, 0, 0], ["Pd", "1a", 0.4989, 0, 0.118], ["Pd", "1b", 0.0052, 0.5, 0.6127], ["Pd", "1b", 0.5032, 0.5, 0.5033], ["Si", "1a", 0.321, 0, 0.7419], ["Si", "1a", 0.8298, 0, 0.3725], ["Si", "1b", 0.1731, 0.5, 0.2311], ["Si", "1b", 0.6922, 0.5, 0.8845]], "relaxed_in": "r²SCAN", "starting_structure": "a guess, made by putting other elements into another crystal's structure, and relaxing or resizing it with learned potentials"}, "values": {"mean_charges_e": {"Rh": -0.83, "Pd": -0.63, "Si": 0.68}, "charges_of_unlike_sites_e": {"Pd1": -0.64, "Pd2": -0.67, "Pd3": -0.59}, "mean_basin_volumes_Å3": {"Rh": 17.0, "Pd": 16.8, "Si": 12.1}}, "ground_state": {"method": "r²SCAN", "program": "our DFT code", "energy_above_hull_meV_per_atom": 0, "magnetic_order": "none"}, "run_times": {"this_property": ["Our DFT code, r²SCAN single point with Bader charges (8 atoms, 720 k-points): 18 s on 16 vCPUs (AMD EPYC)."]}}